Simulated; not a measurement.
{"material": "P2₁/c Bi₂O₃(010) on P3₁21 Te(10-10)", "family": "junctions of semiconductors and insulators", "design": {"substrate": "Te", "film": "Bi2O3", "fit": 1}, "method": "One abrupt interface between two stoichiometric slabs in vacuum, at 0 K, with the film strained to the substrate. Indices are on the axes of each space group's standard setting. Each crystal was relaxed beforehand in r²SCAN+rVV10 in VASP. The learned potential PET-MAD ranked its faces and endings, and with D3 chose the arrangement, and but for magnetic metals and some other magnets set the film's thinning and inner displacements and each slab's far face, which DFT holds as they are. r²SCAN+rVV10 in our DFT code (PAW, 480 eV, dipole correction) relaxed up to 6 Å on each side of the interface, and the same atoms of each slab alone, for up to three pairs of endings. The values are those of the pair with the highest work of separation less the cost of its two cuts, which is the potential's less what the bare slabs gain in DFT. Band edges are those of the unstrained bulk crystals in HSE06, plus any spin–orbit shift, lined up by the atoms' potentials in each slab's middle, and followed to the interface along any field there. The spin–orbit shifts of Te and Bi₂O₃ are HSE06's own, on that build. They're how far the whole zone's edges move, against the mean potential, when the coupling is turned on.", "check_against_measurements": {"summary": "The valence offsets were compared with published measurements on 103 pairs, whatever face was measured, and the conduction offsets on 40, many of them derived from measured gaps. They were 0.91 and 0.93 eV off (root mean square). Half of the valence offsets were within 0.38 eV, but 19 missed by over 1 eV, and the worst by 3.9 eV. Sorted afterwards, those with a face that is said to be made neutral by a partly filled plane, or with a warning of a field, did no better than predicting no change, and those with a gap of over 6 eV were about 1.2 eV off. The work and the dipole are unchecked. About a fifth of the library was added after this comparison: most of its magnets, ordered alloys and semimetals, every crystal of over 24 atoms, and those with Pr, Nd or a noble gas.", "properties": {"valence offset": {"bar": "missed, with a mean error in a change of 0.92 eV, against a bar of 0.35 and 1.76 for predicting no change", "least_change_taken_as_resolved": "0.95 eV"}, "conduction offset": {"bar": "missed, with a mean error in a change of 0.70 eV, against a bar of 0.35 and 1.42 for predicting no change", "least_change_taken_as_resolved": "0.95 eV"}}}, "warnings": ["Nothing tests how far the two crystals would react in time, or whether this interface could be grown. Other faces, endings or oxygen contents can give very different values."], "caution": "Some of these results are doubtful; see the notes after them.", "substrate": {"formula": "Te", "space_group": "P3_121", "lattice_lengths_A": [4.467, 4.467, 5.95], "face": "(10-10)", "cells_in_the_ending": 1, "outer_planes_before_relaxing": "Te, Te at 1.0 Å, Te at 2.1 Å", "hse06_gap_eV": 0.36, "r2scan_rvv10_gap_without_spin_orbit_coupling_eV": 0.34, "spin_orbit_coupling_included": true, "bare_ionisation_energy_eV": 4.67, "bare_electron_affinity_eV": 4.31}, "film": {"formula": "Bi2O3", "space_group": "P2_1/c", "lattice_lengths_A": [5.869, 8.058, 7.445], "face": "(010)", "cells_in_the_ending": 1, "outer_planes_before_relaxing": "BiO, BiO₂ at 1.3 Å, BiO₂ at 2.0 Å", "on_the_relaxed_bare_face": "each element's outermost atom lies at a depth of 0.0 Å for O and 0.1 Å for Bi", "note": "The lattice lengths are the unstrained crystal's, and the bare levels the strained film's.", "hse06_gap_eV": 2.94, "r2scan_rvv10_gap_without_spin_orbit_coupling_eV": 2.6, "spin_orbit_coupling_included": true, "bare_ionisation_energy_eV": 5.73, "bare_electron_affinity_eV": 2.79}, "fit": "2 cells of Bi₂O₃(010) on 3 of Te(10-10), with [100] along [0001], in 79.7 Å² and 154 atoms; the film is strained by +1.4% and −2.5% in the plane and +0.0% along its normal", "values": {"valence_offset_eV": -1.62, "conduction_offset_eV": 0.96, "work_of_separation_J_per_m2": 0.33, "shortest_distance_across_A": 2.38, "interface_dipole_eV": -0.56, "alignment": "straddling (type I), with the lower conduction edge in Te and the higher valence edge in Te"}, "standard_errors": {}, "definitions": {"valence_offset_eV": "The film's valence edge less the substrate's.", "conduction_offset_eV": "The film's conduction edge less the substrate's.", "work_of_separation_J_per_m2": "The energy to part the interface into two relaxed slabs, with the film still strained.", "shortest_distance_across_A": "The shortest distance between an atom of the substrate and one of the film.", "interface_dipole_eV": "How far joining raises the film's levels against the substrate's, from where a common vacuum level puts them."}, "search": ["the learned potential PET-MAD, with D3's dispersion, relaxed 32 placings, and has a work of separation of 0.32 J/m² for this one", "Te ends, before relaxing and in one cell of its face, in Te, Te at 1.0 Å, Te at 2.1 Å", "Bi₂O₃ ends, before relaxing and in one cell of its face, in BiO, BiO₂ at 1.3 Å, BiO₂ at 2.0 Å"], "other_endings": [], "bonding": "shortest distance across 2.38 Å (O–Te, the film's atom first); contacts within 1.17 times their covalent radii and 0.7 Å of both atoms' shortest: O–Te 1.3 per nm² at 2.38 Å", "structure": {"cell_A": [[0.0, 5.95, 0.0], [-13.4, 0.0, 0.0], [0.0, 0.0, 56.0]], "symbols": "Te Te Te Te Te Te Te Te Te Te Te Te Te Te Te Te Te Te Te Te Te Te Te Te Te Te Te Te Te Te Te Te Te Te Te Te Te Te Te Te Te Te Te Te Te Te Te Te Te Te Te Te Te Te O Bi O Bi O O Bi O Bi O O Bi O Bi O O Bi O Bi O O Bi O Bi O O Bi O Bi O O Bi O Bi O O Bi O Bi O O Bi O Bi O O Bi O Bi O O Bi O Bi O O Bi O Bi O O Bi O Bi O O Bi O Bi O O Bi O Bi O O Bi O Bi O O Bi O Bi O O Bi O Bi O O Bi O Bi O O Bi O Bi O", "substrate_atoms": 54, "positions_from_the_learned_potential_A": [[-6.18, 5.84, 6.55], [-7.86, 1.9, 7.46], [-6.12, 3.88, 8.57], [-8.36, 5.94, 10.47], [-5.65, 1.98, 11.48], [-8.34, 3.97, 12.51], [-6.11, 0.0, 14.32], [-7.88, 1.98, 15.35], [-6.11, 3.97, 16.37], [-8.34, 0.0, 18.19], [-5.65, 1.98, 19.22], [-8.34, 3.97, 20.24], [-6.11, 0.0, 22.06], [-7.88, 1.98, 23.08], [-6.16, 3.99, 24.1], [-8.52, 0.21, 26.15], [-5.59, 2.03, 27.02], [-8.9, 4.27, 28.19], [-1.72, 5.84, 6.55], [-3.4, 1.9, 7.46], [-1.65, 3.88, 8.57], [-3.89, 5.94, 10.47], [-1.18, 1.98, 11.48], [-3.87, 3.97, 12.51], [-1.64, 0.0, 14.32], [-3.42, 1.98, 15.35], [-1.64, 3.97, 16.37], [-3.87, 0.0, 18.19], [-1.18, 1.98, 19.22], [-3.87, 3.97, 20.24], [-1.64, 0.0, 22.06], [-3.42, 1.98, 23.08], [-1.62, 4.0, 24.14], [-3.9, 0.08, 25.82], [-1.25, 1.77, 26.98], [-3.71, 3.99, 27.77], [-10.65, 5.84, 6.55], [-12.33, 1.9, 7.46], [-10.58, 3.88, 8.57], [-12.83, 5.94, 10.47], [-10.12, 1.98, 11.48], [-12.81, 3.97, 12.51], [-10.57, 0.0, 14.32], [-12.35, 1.98, 15.35], [-10.57, 3.97, 16.37], [-12.81, 0.0, 18.19], [-10.12, 1.98, 19.22], [-12.81, 3.97, 20.24], [-10.57, 0.0, 22.06], [-12.35, 1.98, 23.08], [-10.59, 3.96, 24.08], [-12.81, 5.77, 26.08], [-10.4, 2.13, 27.15], [-13.15, 3.81, 28.27], [-9.79, 3.86, 49.45], [-10.79, 5.69, 49.39], [-9.24, 0.8, 48.43], [-6.89, 0.78, 48.28], [-5.17, 4.74, 48.14], [-11.67, 4.94, 47.6], [-9.85, 2.77, 47.64], [-7.56, 2.69, 47.56], [-5.97, 3.79, 46.44], [-7.09, 5.82, 46.4], [-10.46, 1.25, 45.44], [-9.42, 5.27, 45.36], [-11.0, 4.25, 44.24], [-6.63, 1.18, 44.24], [-8.37, 3.35, 44.14], [-8.58, 0.16, 43.58], [-10.32, 2.34, 43.49], [-5.95, 5.22, 43.48], [-7.56, 4.19, 42.35], [-6.51, 2.22, 42.25], [-9.86, 3.71, 41.45], [-10.91, 5.68, 41.35], [-9.3, 0.75, 40.21], [-6.97, 0.85, 40.21], [-5.23, 4.63, 40.11], [-11.72, 4.84, 39.56], [-9.98, 2.66, 39.46], [-7.65, 2.76, 39.46], [-6.04, 3.78, 38.32], [-7.09, 5.76, 38.22], [-10.43, 1.3, 37.42], [-9.39, 5.27, 37.32], [-11.0, 4.25, 36.18], [-6.63, 1.18, 36.18], [-8.37, 3.35, 36.09], [-8.58, 0.16, 35.53], [-10.32, 2.33, 35.45], [-5.95, 5.21, 35.43], [-7.52, 4.19, 34.31], [-6.47, 2.27, 34.23], [-9.88, 3.67, 33.3], [-10.96, 5.69, 33.28], [-9.39, 0.79, 32.14], [-7.08, 0.76, 32.07], [-5.24, 4.57, 32.08], [-11.78, 4.78, 31.54], [-10.04, 2.72, 31.43], [-7.74, 2.75, 31.39], [-6.21, 3.77, 30.3], [-7.15, 5.67, 30.23], [-3.09, 0.88, 49.45], [-4.09, 2.72, 49.39], [-2.54, 3.77, 48.43], [-0.19, 3.76, 48.28], [-11.87, 1.77, 48.14], [-4.97, 1.96, 47.6], [-3.15, 5.74, 47.64], [-0.86, 5.67, 47.56], [-12.67, 0.81, 46.44], [-0.39, 2.85, 46.4], [-3.76, 4.23, 45.44], [-2.72, 2.3, 45.36], [-4.3, 1.27, 44.24], [-13.33, 4.15, 44.24], [-1.67, 0.38, 44.14], [-1.88, 3.14, 43.58], [-3.62, 5.31, 43.49], [-12.65, 2.24, 43.48], [-0.86, 1.22, 42.35], [-13.21, 5.19, 42.25], [-3.16, 0.73, 41.45], [-4.21, 2.7, 41.35], [-2.6, 3.73, 40.21], [-0.27, 3.82, 40.21], [-11.93, 1.65, 40.11], [-5.02, 1.87, 39.56], [-3.28, 5.64, 39.46], [-0.95, 5.74, 39.46], [-12.74, 0.81, 38.32], [-0.39, 2.78, 38.22], [-3.73, 4.27, 37.42], [-2.69, 2.3, 37.32], [-4.3, 1.27, 36.18], [-13.33, 4.15, 36.18], [-1.67, 0.38, 36.09], [-1.88, 3.14, 35.53], [-3.62, 5.3, 35.44], [-12.65, 2.23, 35.44], [-0.84, 1.21, 34.31], [-13.25, 5.18, 34.18], [-3.13, 0.69, 33.28], [-4.25, 2.71, 33.22], [-2.66, 3.78, 32.06], [-0.4, 3.76, 32.08], [-11.99, 1.57, 32.14], [-5.08, 1.75, 31.54], [-3.37, 5.72, 31.38], [-0.97, 5.72, 31.27], [-12.72, 0.68, 30.34], [-0.28, 2.69, 30.16]], "relaxed_positions_A": [[-6.18, 5.84, 6.55], [-7.86, 1.9, 7.46], [-6.12, 3.88, 8.57], [-8.36, 5.94, 10.47], [-5.65, 1.98, 11.48], [-8.34, 3.97, 12.51], [-6.11, 0.0, 14.32], [-7.88, 1.98, 15.35], [-6.11, 3.97, 16.37], [-8.34, 0.0, 18.19], [-5.65, 1.98, 19.22], [-8.34, 3.97, 20.24], [-6.11, 0.0, 22.06], [-7.88, 1.98, 23.08], [-6.14, 3.98, 24.1], [-8.45, 0.12, 26.05], [-5.59, 1.98, 26.95], [-8.78, 4.18, 28.1], [-1.72, 5.84, 6.55], [-3.4, 1.9, 7.46], [-1.65, 3.88, 8.57], [-3.89, 5.94, 10.47], [-1.18, 1.98, 11.48], [-3.87, 3.97, 12.51], [-1.64, 0.0, 14.32], [-3.42, 1.98, 15.35], [-1.64, 3.97, 16.37], [-3.87, 0.0, 18.19], [-1.18, 1.98, 19.22], [-3.87, 3.97, 20.24], [-1.64, 0.0, 22.06], [-3.42, 1.98, 23.08], [-1.62, 3.98, 24.12], [-3.87, 0.03, 25.79], [-1.22, 1.78, 26.93], [-3.69, 3.94, 27.73], [-10.65, 5.84, 6.55], [-12.33, 1.9, 7.46], [-10.58, 3.88, 8.57], [-12.83, 5.94, 10.47], [-10.12, 1.98, 11.48], [-12.81, 3.97, 12.51], [-10.57, 0.0, 14.32], [-12.35, 1.98, 15.35], [-10.57, 3.97, 16.37], [-12.81, 0.0, 18.19], [-10.12, 1.98, 19.22], [-12.81, 3.97, 20.24], [-10.57, 0.0, 22.06], [-12.35, 1.98, 23.08], [-10.59, 3.96, 24.08], [-12.79, 5.76, 26.02], [-10.3, 2.05, 27.06], [-13.13, 3.84, 28.19], [-9.78, 3.85, 49.43], [-10.77, 5.69, 49.36], [-9.23, 0.79, 48.4], [-6.87, 0.78, 48.25], [-5.16, 4.74, 48.11], [-11.66, 4.93, 47.57], [-9.83, 2.76, 47.61], [-7.55, 2.68, 47.53], [-5.96, 3.78, 46.41], [-7.08, 5.82, 46.37], [-10.44, 1.25, 45.41], [-9.41, 5.27, 45.33], [-10.99, 4.24, 44.21], [-6.61, 1.17, 44.21], [-8.36, 3.35, 44.11], [-8.56, 0.16, 43.55], [-10.31, 2.33, 43.46], [-5.94, 5.21, 43.45], [-7.55, 4.19, 42.32], [-6.5, 2.21, 42.22], [-9.85, 3.7, 41.42], [-10.9, 5.67, 41.32], [-9.29, 0.75, 40.18], [-6.96, 0.84, 40.18], [-5.21, 4.62, 40.08], [-11.71, 4.83, 39.53], [-9.97, 2.66, 39.43], [-7.64, 2.76, 39.43], [-6.03, 3.78, 38.29], [-7.07, 5.75, 38.19], [-10.42, 1.29, 37.39], [-9.38, 5.27, 37.29], [-10.99, 4.24, 36.15], [-6.61, 1.17, 36.15], [-8.36, 3.35, 36.06], [-8.56, 0.16, 35.5], [-10.3, 2.32, 35.42], [-5.94, 5.2, 35.42], [-7.5, 4.17, 34.28], [-6.45, 2.26, 34.22], [-9.86, 3.65, 33.26], [-10.93, 5.67, 33.26], [-9.39, 0.77, 32.08], [-7.08, 0.74, 32.05], [-5.23, 4.55, 32.09], [-11.78, 4.77, 31.53], [-10.03, 2.7, 31.39], [-7.71, 2.73, 31.36], [-6.16, 3.74, 30.3], [-7.1, 5.64, 30.22], [-3.08, 0.88, 49.43], [-4.07, 2.71, 49.36], [-2.53, 3.77, 48.4], [-0.17, 3.75, 48.25], [-11.86, 1.76, 48.11], [-4.96, 1.96, 47.57], [-3.13, 5.74, 47.61], [-0.85, 5.66, 47.53], [-12.66, 0.81, 46.41], [-0.38, 2.84, 46.37], [-3.74, 4.22, 45.41], [-2.71, 2.29, 45.33], [-4.29, 1.27, 44.21], [-13.31, 4.15, 44.21], [-1.66, 0.37, 44.11], [-1.86, 3.13, 43.55], [-3.61, 5.31, 43.46], [-12.64, 2.24, 43.45], [-0.85, 1.21, 42.32], [-13.2, 5.19, 42.22], [-3.15, 0.73, 41.42], [-4.2, 2.7, 41.32], [-2.59, 3.72, 40.18], [-0.26, 3.82, 40.18], [-11.91, 1.65, 40.08], [-5.01, 1.86, 39.53], [-3.27, 5.63, 39.43], [-0.94, 5.73, 39.43], [-12.73, 0.8, 38.29], [-0.37, 2.78, 38.19], [-3.72, 4.27, 37.39], [-2.68, 2.29, 37.29], [-4.29, 1.27, 36.15], [-13.31, 4.15, 36.15], [-1.66, 0.37, 36.06], [-1.86, 3.13, 35.5], [-3.6, 5.29, 35.42], [-12.64, 2.22, 35.43], [-0.81, 1.2, 34.28], [-13.22, 5.18, 34.18], [-3.12, 0.67, 33.25], [-4.22, 2.7, 33.22], [-2.66, 3.77, 32.03], [-0.39, 3.74, 32.07], [-11.96, 1.55, 32.13], [-5.07, 1.75, 31.54], [-3.36, 5.71, 31.36], [-0.96, 5.71, 31.28], [-12.73, 0.69, 30.32], [-0.29, 2.66, 30.18]], "largest_force_eV_per_A": 0.043}, "notes_on_the_results": {"warnings": ["The comparison with measurements had no search of the whole zone, and took every spin–orbit shift from r²SCAN, so it doesn't test how the edges of Te and Bi₂O₃ are found here."]}, "run_times": ["structure search with the learned potential PET-MAD and D3 (154 atoms): 386 s on 16 vCPUs (AMD EPYC).", "r²SCAN+rVV10 potentials and edges of a bulk crystal in our DFT code, 2 runs (3 to 20 atoms): 4 to 8 s each on 16 vCPUs (AMD EPYC).", "HSE06 band edges of a bulk crystal in our DFT code (3 atoms): 7 s on 16 vCPUs (AMD EPYC).", "HSE06 band edges of a bulk crystal in our DFT code (20 atoms): 19 s on 60 vCPUs (Intel Xeon).", "r²SCAN+rVV10 relaxation of a slab in our DFT code, 3 runs (54 to 154 atoms): 110 to 1,316 s each on 16 vCPUs (AMD EPYC, Intel Xeon).", "r²SCAN+rVV10 single point of a slab in our DFT code, 3 runs (54 to 154 atoms): 56 to 362 s each on 16 vCPUs (AMD EPYC, Intel Xeon).", "HSE06 band edges of Te, at listed points and over the zone, in our DFT code (3 atoms): 18 s on 16 vCPUs (AMD EPYC).", "HSE06 band edges of Te over the zone, without and with spin–orbit coupling, each started from r²SCAN, in our DFT code (3 atoms): 130 s on 16 vCPUs (Intel Xeon).", "HSE06 band edges of Bi₂O₃, at listed points and over the zone, in our DFT code (20 atoms): 18 s on 16 vCPUs (AMD EPYC).", "HSE06 band edges of Bi₂O₃ over the zone, without and with spin–orbit coupling, each started from r²SCAN, in our DFT code (20 atoms): 169 s on 16 vCPUs (Intel Xeon)."]}